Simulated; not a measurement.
{"formula": "Sc3Pt2Ga9", "space_group": "Immm", "property": "Bader charges", "method": {"name": "r²SCAN, with Bader's analysis of the density", "program": "our DFT code", "known_error": "In our tests on over 100 crystals, our DFT code's and VASP's mean charges of an element differed by 0.01 e in the median, and by about 0.3 e at most, in perchlorates, where our DFT code's match a calculation with all the electrons."}, "notes": ["Sites are numbered by element in the order of the structure's list, and are given only where an element's atoms differ by 0.05 e or more.", "A Bader charge is not an oxidation state: in a salt it's usually smaller, and in an alloy it also counts how the atoms share the space.", "Our own script averages the atoms' charges, and gives any maximum of the density on a bond between two like atoms of a non-metal or metalloid to those atoms.", "Electrons between the atoms, as in an electride, count as an atom's unless the density has a maximum there.", "The values leave out spin–orbit coupling."], "structure": {"cell": {"a": 4.042, "b": 9.881, "c": 11.923}, "sites": [["Sc", "2a", 0, 0, 0], ["Sc", "4i", 0, 0, 0.3195], ["Pt", "4h", 0, 0.2137, 0.5], ["Ga", "2d", 0.5, 0, 0.5], ["Ga", "8l", 0, 0.2854, 0.1351], ["Ga", "8l", 0, 0.3777, 0.3373]], "relaxed_in": "r²SCAN", "starting_structure": "a guess, made by putting other elements into a known structure and scaling its cell"}, "values": {"mean_charges_e": {"Sc": 1.54, "Pt": -1.47, "Ga": -0.19}, "charges_of_unlike_sites_e": {"Ga1": -0.14, "Ga2": 0.02, "Ga3": -0.4}, "mean_basin_volumes_Å3": {"Sc": 12.1, "Pt": 22.9, "Ga": 17.3}}, "ground_state": {"method": "r²SCAN", "program": "our DFT code", "energy_above_hull_meV_per_atom": 57, "magnetic_order": "none"}, "run_times": {"this_property": ["Our DFT code, r²SCAN single point with Bader charges (14 atoms, 375 k-points): 14 s on 16 vCPUs (AMD EPYC)."]}}